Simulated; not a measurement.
{"material": "P2₁3 CoSi(110) on P-4m2 InGaSb₂(100) [zincblende (110)]", "family": "metals on semiconductors and insulators", "design": {"substrate": "InGaSb2", "film": "CoSi", "fit": 1}, "method": "One abrupt interface between two stoichiometric slabs in vacuum, at 0 K, with the film strained to the substrate. Indices are on the axes of each space group's standard setting. Each crystal was relaxed beforehand in r²SCAN+rVV10 in VASP. The learned potential PET-MAD ranked its faces and endings, and with D3 chose the arrangement, and but for magnetic metals and some other magnets set the film's thinning and inner displacements and each slab's far face, which DFT holds as they are. r²SCAN+rVV10 in our DFT code (PAW, 480 eV, dipole correction) relaxed up to 6 Å on each side of the interface, and the same atoms of each slab alone, for up to three pairs of endings. The values are those of the pair with the highest work of separation less the cost of its two cuts, which is the potential's less what the bare slabs gain in DFT. Band edges are those of the unstrained bulk crystals in HSE06, plus any spin–orbit shift from r²SCAN in VASP, lined up by the atoms' potentials in each slab's middle, and followed to the interface along any field there.", "check_against_measurements": {"summary": "The barriers were compared with published measurements on 249 pairs, whatever face was measured and with a pair's two barriers related by its measured gap, and were 0.45 eV off for electrons and 0.53 for holes (root mean square), with the largest misses on wide gaps. Their differences between two substrates under one metal beat predicting none, though for electrons only narrowly without the gaps of over 5 eV, but those between two metals on one substrate didn't: they were 0.44 eV off against 0.38, though 70% of those measured at 0.2 eV or more had the right sign. The works were compared with those of 62 pairs, mostly from liquid drops on ceramics or glass and then raised by 28% (the median by which the solid metals' calculated surface energies exceed their liquids' measured surface tensions), and were 0.76 J/m² too high on average, most of all on nitrides, SiC and diamond, and their differences were worse than predicting none (1.04 against 0.54 J/m²). The dipole is unchecked. Where two metals' barriers were calculated to differ by 0.65 eV or more, the measured difference was typically a third of that, so a ranking of metals is the calculation's, and may not hold in real contacts. The 25 electron barriers that were calculated at 0.6 eV or less, with 1.5 eV or more for holes, were 0.5 eV too low on average. About a fifth of the library was added after this comparison: most of its magnets, ordered alloys and semimetals, every crystal of over 24 atoms, and those with Pr, Nd or a noble gas. Eleven electron barriers with those metals, seven of them Cr's, were then 0.77 eV off, or 0.43 without Cr on BN, which was 2.2 eV too low. Three more were stopped unfinished.", "properties": {"electron barrier": {"bar": "missed, with an error in a change of substrate of 0.63 eV, against a bar of 0.40 and 1.31 for predicting no change", "least_change_taken_as_resolved": "0.65 eV"}, "hole barrier": {"bar": "missed, with an error in a change of substrate of 0.80 eV, against a bar of 0.40 and 1.71 for predicting no change", "least_change_taken_as_resolved": "0.8 eV"}}, "failed": {"a barrier's change between two metals on one substrate": "an error of 0.44 eV, against a bar of 0.40 and 0.38 for predicting no change", "work of separation": "an error in a change of 1.04 J/m², against a bar of 0.45 and 0.54 for predicting no change"}}, "known_limit": "Against measurements of liquid metals on crystals with a gap, this method's works of separation did worse than predicting no change. They are those of ideal, clean faces, and can be many times the measured ones, above all on diamond, SiC and nitrides.", "warnings": ["Under this face, InGaSb₂'s ordered cell has planes with unlike shares of In and Ga, where a random alloy's are alike. So its bare levels and the values belong to this ordering and ending, and needn't be the alloy's.", "InGaSb₂ is a small ordered cell, which stands for a crystal whose mixed atoms are usually disordered. Its gap and band edges may differ from a random one's by a few tenths of an eV.", "Nothing tests how far the two crystals would react in time, or whether this interface could be grown. Other faces, endings or oxygen contents can give very different values."], "caution": "Some of these results are doubtful; see the notes after them.", "substrate": {"formula": "InGaSb2", "space_group": "P-4m2", "lattice_lengths_A": [4.445, 4.445, 6.388], "face": "(100)", "cells_in_the_ending": 1, "outer_planes_before_relaxing": "InSb, GaSb at 2.2 Å", "on_the_relaxed_bare_face": "each element's outermost atom lies at a depth of 0.0 Å for Sb, 0.7 Å for In and 2.4 Å for Ga", "hse06_gap_eV": 0.11, "r2scan_rvv10_gap_without_spin_orbit_coupling_eV": 0.06, "spin_orbit_coupling_included": true, "bare_ionisation_energy_eV": 4.44, "bare_electron_affinity_eV": 4.32}, "film": {"formula": "CoSi", "space_group": "P2_13", "lattice_lengths_A": [4.376, 4.376, 4.376], "face": "(110)", "cells_in_the_ending": 1, "outer_planes_before_relaxing": "Si, CoSi at 0.6 Å, Co₂ at 1.4 Å, CoSi at 2.1 Å", "on_the_relaxed_bare_face": "each element's outermost atom lies at a depth of 0.0 Å for Si and 0.6 Å for Co", "note": "The lattice lengths are the unstrained crystal's, and the bare levels the strained film's.", "bare_work_function_eV": 5.16}, "fit": "1 cell of CoSi(110) on 1 of InGaSb₂(100), with [001] along [010], in 28.4 Å² and 52 atoms; the film is strained by +3.2% and +1.6% in the plane and −1.4% along its normal", "values": {"electron_barrier_eV": -0.08, "hole_barrier_eV": 0.2, "work_of_separation_J_per_m2": 1.51, "shortest_distance_across_A": 2.55, "interface_dipole_eV": 0.92}, "standard_errors": {"work_of_separation_J_per_m2": 0.04, "electron_barrier_eV": 0.21, "hole_barrier_eV": 0.21, "interface_dipole_eV": 0.23, "shortest_distance_across_A": 0.06}, "definitions": {"electron_barrier_eV": "The substrate's conduction edge less the Fermi level.", "hole_barrier_eV": "The Fermi level less the substrate's valence edge.", "work_of_separation_J_per_m2": "The energy to part the interface into two relaxed slabs, with the film still strained.", "shortest_distance_across_A": "The shortest distance between an atom of the substrate and one of the film.", "interface_dipole_eV": "How far joining raises the film's levels against the substrate's, from where a common vacuum level puts them.", "standard_errors": "Rough allowances for tied endings, a field in a slab, charge in r²SCAN's bands or a semimetal's gap on the k-mesh. They aren't statistical, and leave out the method's own error."}, "search": ["the learned potential PET-MAD, with D3's dispersion, relaxed 32 placings of 2 pairs of endings, and has a work of separation of 1.50 J/m² for this one", "InGaSb₂ ends, before relaxing and in one cell of its face, in InSb, GaSb at 2.2 Å", "CoSi ends, before relaxing and in one cell of its face, in Si, CoSi at 0.6 Å, Co₂ at 1.4 Å, CoSi at 2.1 Å", "InGaSb₂'s indices are on its ordered cell's axes, and its (100) is the (110) face of its parent zincblende", "CoSi is chiral, and the search may have laid it in either hand"], "other_endings": ["in the same DFT with InGaSb₂ ending in GaSb, InSb at 2.2 Å, which ranks 0.07 J/m² behind: electron barrier 0.01 eV, hole barrier 0.10 eV, dipole +0.68 eV and work of separation 1.44 J/m², with a bare ionisation energy of 4.59 eV for InGaSb₂ and Co–Ga nearest across (its joined cell's furthest atom, of Si, moved 0.33 Å; less sure, for charge in r²SCAN's own bands)", "another pair of endings ties with the first, in this ranking or in the potential's alone, so its values could have come first"], "bonding": "shortest distance across 2.55 Å (Co–Sb, the film's atom first); contacts within 1.17 times their covalent radii and 0.7 Å of both atoms' shortest: Co–Sb 3.5 per nm² at 2.55 Å, Co–In 7.0 per nm² at 2.55–3.04 Å, Si–Sb 3.5 per nm² at 2.60 Å, Si–In 3.5 per nm² at 2.74 Å", "structure": {"cell_A": [[4.445, 0.0, 0.0], [0.0, 6.388, 0.0], [0.0, 0.0, 48.0]], "symbols": "Ga Sb In Sb Ga Sb In Sb Ga Sb In Sb Ga Sb In Sb Ga Sb In Sb Si Co Si Co Co Co Si Si Si Co Si Co Co Co Si Si Si Co Si Co Co Co Si Si Si Co Si Co Co Co Si Si", "substrate_atoms": 20, "positions_from_the_learned_potential_A": [[2.22, 2.76, 8.14], [4.44, 1.56, 7.28], [0.0, 0.08, 9.71], [2.22, 4.74, 9.87], [2.22, 3.19, 12.04], [0.0, 1.71, 12.04], [0.0, 0.0, 14.26], [2.22, 4.68, 14.26], [2.22, 3.19, 16.48], [0.0, 1.71, 16.48], [0.0, 0.0, 18.7], [2.22, 4.68, 18.7], [2.22, 3.19, 20.93], [0.0, 1.71, 20.93], [0.04, 0.06, 23.21], [2.26, 4.74, 23.07], [2.06, 3.23, 25.2], [4.33, 1.74, 25.48], [1.26, 0.98, 27.88], [2.41, 4.86, 27.28], [2.88, 0.14, 40.72], [0.69, 0.71, 40.16], [1.95, 2.63, 40.15], [4.14, 3.15, 39.53], [1.98, 4.83, 39.37], [2.9, 0.93, 38.62], [4.24, 5.36, 38.89], [0.6, 1.62, 38.12], [2.83, 3.24, 37.76], [0.68, 3.91, 37.18], [2.0, 5.8, 37.2], [4.17, 0.03, 36.54], [1.95, 1.61, 36.29], [2.9, 4.13, 35.65], [4.22, 2.22, 35.68], [0.6, 4.83, 35.11], [2.83, 0.02, 34.72], [0.68, 0.71, 34.17], [2.0, 2.62, 34.15], [4.17, 3.23, 33.53], [1.95, 4.81, 33.29], [2.9, 0.93, 32.63], [4.23, 5.42, 32.63], [0.61, 1.6, 32.08], [2.81, 3.22, 31.73], [0.69, 3.91, 31.18], [2.02, 5.84, 30.99], [4.21, 0.01, 30.44], [1.9, 1.66, 30.27], [2.95, 4.1, 29.66], [4.13, 2.21, 29.74], [0.57, 4.7, 29.07]], "relaxed_positions_A": [[2.22, 2.76, 8.14], [4.44, 1.56, 7.28], [0.0, 0.08, 9.71], [2.22, 4.74, 9.87], [2.22, 3.19, 12.04], [0.0, 1.71, 12.04], [0.0, 0.0, 14.26], [2.22, 4.68, 14.26], [2.22, 3.19, 16.48], [0.0, 1.71, 16.48], [0.0, 0.0, 18.7], [2.22, 4.68, 18.7], [2.22, 3.19, 20.93], [0.0, 1.71, 20.93], [0.03, 0.05, 23.22], [2.25, 4.74, 23.07], [2.05, 3.22, 25.21], [4.32, 1.73, 25.49], [1.22, 0.93, 27.9], [2.44, 4.87, 27.27], [2.9, 0.15, 40.74], [0.71, 0.71, 40.18], [1.97, 2.63, 40.16], [4.16, 3.15, 39.55], [1.99, 4.84, 39.39], [2.91, 0.93, 38.63], [4.25, 5.36, 38.9], [0.62, 1.62, 38.14], [2.84, 3.24, 37.77], [0.7, 3.92, 37.2], [2.02, 5.8, 37.22], [4.18, 0.03, 36.55], [1.96, 1.62, 36.31], [2.92, 4.13, 35.67], [4.24, 2.22, 35.7], [0.62, 4.83, 35.13], [2.84, 0.02, 34.74], [0.69, 0.69, 34.17], [2.01, 2.63, 34.16], [4.19, 3.23, 33.54], [1.96, 4.82, 33.28], [2.91, 0.94, 32.61], [4.24, 5.42, 32.63], [0.62, 1.6, 32.1], [2.81, 3.22, 31.74], [0.69, 3.88, 31.17], [2.04, 5.84, 30.99], [4.24, 0.0, 30.42], [1.88, 1.67, 30.26], [2.95, 4.08, 29.64], [4.1, 2.19, 29.77], [0.57, 4.67, 29.07]], "largest_force_eV_per_A": 0.02}, "notes_on_the_results": {"warnings": ["r²SCAN inverts InGaSb₂'s bands, at least with spin–orbit coupling, so its shifts are those of its p and s levels at Γ, which were told apart once beforehand. Its edges are less sure for that.", "The Fermi level has reached r²SCAN's own conduction band, whose carriers hold it back, so the barriers are less sure. The edges are read just behind the relaxed atoms.", "A negative barrier's size isn't reliable, since the edges were corrected after the charge had settled, and the k-mesh misses the band's extremum. It means that there is little or no barrier, and that the other is about the gap.", "The joined cell has rearranged, moving an atom of In in InGaSb₂ by 1.6 Å, and another search could end elsewhere."]}, "run_times": ["structure search with the learned potential PET-MAD and D3 (52 atoms): 143 s on 16 vCPUs (AMD EPYC).", "r²SCAN+rVV10 potentials and edges of a bulk crystal in our DFT code (4 atoms): 4 s on 16 vCPUs (AMD EPYC).", "HSE06 band edges of a bulk crystal in our DFT code (4 atoms): 6 s on 16 vCPUs (AMD EPYC).", "r²SCAN+rVV10 relaxation of a slab in our DFT code, 5 runs (20 to 52 atoms): 52 to 248 s each on 16 vCPUs (AMD EPYC, Intel Xeon).", "r²SCAN+rVV10 single point of a slab in our DFT code, 5 runs (20 to 52 atoms): 41 to 142 s each on 16 vCPUs (AMD EPYC, Intel Xeon)."]}